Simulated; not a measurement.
{"formula": "AuSiAs", "space_group": "R3m", "property": "band gap", "method": {"name": "HSE06, without phonons or spin–orbit coupling, but for the values that name the coupling", "program": "dft", "known_error": "In our tests on 150 semiconductors to which it gave 1 to 4 eV, HSE06 missed the measured gap by 0.3 eV on average, and was up to about 1 eV too narrow in ionic ones."}, "notes": ["HSE06's band edges were sought on its k-mesh, at points where the ground state's bands lie at or near their edges, and where its own levels pointed to a narrower gap. So a place that symmetry doesn't fix is usually taken from those bands, and is only rough.", "The change that spin–orbit coupling makes to the gap is from HSE06 made self-consistent with it.", "In our tests on 16 gaps under 4 eV, HSE06 with the coupling was 0.2 eV narrower than measured on average, and it can be 1 eV narrower in an ionic crystal.", "Coordinates of k are in the reciprocal axes of the conventional cell."], "caution": "The crystal's structure or ground state is in some doubt; see the notes after the results.", "values": {"band_gap_eV": 1.33, "gap_type": "indirect", "valence_top_at": "Γ", "conduction_bottom_at": "near k = (0, 0.43, 0.35)", "least_direct_gap_eV": 1.97, "least_direct_gap_at": "near k = (0, 0.45, 0.33)", "band_gap_with_spin_orbit_eV": 1.11, "least_direct_gap_with_spin_orbit_eV": 1.75}, "structure": {"cell": {"a": 3.65, "c": 17.674}, "sites": [["Au", "3a", 0, 0, 0], ["Si", "3a", 0, 0, 0.1309], ["As", "3a", 0, 0, 0.8592]], "relaxed_in": "r²SCAN", "starting_structure": "a guess, made by putting other elements into another crystal's structure, and relaxing or resizing it with learned potentials"}, "ground_state": {"method": "r²SCAN", "program": "dft", "energy_above_hull_meV_per_atom": 74, "band_gap_eV": 1.03, "band_gap_with_spin_orbit_eV": 0.81, "magnetic_order": "none"}, "notes_on_the_results": {"notes": ["The remaining notes are on the crystal's structure and ground state.", "The crystal lies 74 meV per atom above another structure of this formula, one from our own calculations in space group Cc."]}, "run_times": {"this_property": ["HSE06 single point with band energies, 2 runs (3 atoms): 8 s (64 k-points, bands at 2 k-points) and 10 s (256 k-points, bands at 4 k-points) on 16 vCPUs (AMD EPYC).", "HSE06+SOC single point with band energies (3 atoms, 64 k-points, bands at 2 k-points): 20 s on 16 vCPUs (AMD EPYC).", "Together these used 10 vCPU-minutes."]}}